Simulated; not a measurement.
{"series": "Clusters of 4 Sn atoms", "what_changes": "the substrate", "about": "These values are gathered from the members' own records, and the series may have further members that aren't given here. A pair of members is compared in the methods that have both. The methods disagree on it if two put it in opposite orders, each by more than any stated margin, and it's otherwise too close to tell if one is within that margin. Signs are counted likewise. A percentage is null where the mean size is within the margin. Agreement between methods doesn't show that they're right.", "quantities": [{"quantity": "heaped less flat, for the whole cluster (positive if flat is lower), in eV", "methods_and_checks": ["Slab DFT in our DFT code, on the lowest flat and heaped clusters that a search with learned potentials and DFT found. Each semilocal method relaxed those, and any hybrid's or VASP's values are single points. A positive binding is a gain. One that breaks or much stretches a bond of the slab counts as reacted, and is used only where no other was found, or where most clusters react. A cluster is heaped if an atom sits on top of others, or stands over 1.2 Å above one and clearly further from the slab, so an upright one counts. Any other is called flat, and can be tilted, puckered or even three-dimensional. Either may be a saddle. This method missed our own marks against measurements. In r²SCAN+rVV10, dimers' binding on metals had a median error of 47% (0.09 eV; always guessing the measured median gives 34%), too strong in 6 of 14, with the right sign in 10 of 11 changes over 0.1 eV. Lone atoms' binding, nearly all on metals, had a median error of 26% (0.53 eV; always guessing the measured median gives 15%), too strong in 21 of 26, with the right sign in 48 of 62 changes over 0.1 eV. Whether the flat cluster of six is the lower gave the observed wetting in 50 of 59 pairs, and wrongly said 'wets' in 9 and 'does not wet' in 0, while guessing that metals alone are wetted gets 50. No nitride, silica or passivated face was among these. The search can miss a form's lowest cluster, and the slab, its mesh or a sheet's cell can be too small. A search of twice the effort from another seed, on 25 random pairs whose surface mostly stays intact, ended over 0.1 eV lower for 8 of 129 structures and as much higher for 1 (by at most 1.2 eV, or 11% of that one's binding against free atoms). It found 6 forms that the first hadn't, and missed 3. With a denser mesh (and a metal one layer thicker) or a wider sheet, the binding per atom of 12 clusters of four against free atoms moved by at most 0.09 eV (2%). Heaped less flat moved by at most 0.11 eV (10% of its mean size), but for one case whose new search missed the lowest heap, by 2.0 eV."], "members": [{"member": "4H-SiC(0001), with one H on each top Si atom", "note": "Its own record lists doubts.", "r²SCAN+rVV10": 0.23, "PBEsol": 0.11, "HSE06+D3(BJ)": 0.42}, {"member": "Ag(111)", "note": "Its own record lists doubts.", "r²SCAN+rVV10": 0.67, "PBEsol": 0.75}, {"member": "Co(0001)", "RPBE": 0.97, "r²SCAN+rVV10": 1.19}, {"member": "Cu(100)", "note": "Its own record lists doubts.", "r²SCAN+rVV10": 1.12, "RPBE": 0.81, "PBEsol": 1.08}, {"member": "Cu(111)", "note": "Its own record lists doubts.", "r²SCAN+rVV10": 1.1, "RPBE": 0.79, "PBEsol": 1.07}, {"member": "Ir(111)", "note": "Its own record lists doubts.", "r²SCAN+rVV10": 2.08, "RPBE": 1.74, "PBEsol": 1.88}, {"member": "Mo(110)", "note": "Its own record lists doubts.", "r²SCAN+rVV10": 1.51, "RPBE": 1.25, "PBEsol": 1.41}, {"member": "Mo(110), with half a layer of O in threefold hollows (2×1)", "note": "Its own record lists doubts.", "r²SCAN+rVV10": 0.6, "RPBE": 0.36, "PBEsol": 0.52}, {"member": "Pt(111)", "note": "Its own record lists doubts.", "r²SCAN+rVV10": 2.52, "RPBE": 2.15, "PBEsol": 2.28}, {"member": "Rh(111)", "note": "Its own record lists doubts.", "PBEsol": 1.88, "r²SCAN+rVV10": 1.95, "RPBE": 1.62}, {"member": "Ru(0001)", "note": "Its own record lists doubts.", "r²SCAN+rVV10": 1.47, "RPBE": 1.19, "PBEsol": 1.43}, {"member": "Ru(0001), with a full layer of H in fcc hollows", "note": "Its own record lists doubts.", "r²SCAN+rVV10": 1.9, "RPBE": 1.45, "PBEsol": 1.96}, {"member": "Ru(0001), with a quarter layer of O in hcp hollows (2×2)", "note": "Its own record lists doubts.", "r²SCAN+rVV10": 0.53, "RPBE": 0.42, "PBEsol": 0.57}, {"member": "Si(100)-(2×1), with one H on each dimer atom", "note": "A reacted structure lies 0.4 eV lower in r²SCAN+rVV10. Its own record lists doubts.", "r²SCAN+rVV10": -0.11, "PBEsol": -0.2, "rev-vdW-DF2": -0.03, "HSE06+D3(BJ)": -0.17}, {"member": "Si(111), with one CH₃ on each top Si atom", "note": "A cluster on top may be only metastable, and bindings can't be compared between metals here. Its own record lists doubts.", "r²SCAN+rVV10": 0.22, "PBEsol": 0.08, "rev-vdW-DF2": 0.19, "HSE06+D3(BJ)": 0.29}, {"member": "Si(111), with one H on each top Si atom", "note": "Its flat form's atoms differ in height by 0.9 Å, so that form isn't a level layer. In PBEsol its lone adatom is another, from a wider search. Its own record lists doubts.", "r²SCAN+rVV10": 0.22, "PBEsol": 0.15, "rev-vdW-DF2": 0.2, "HSE06+D3(BJ)": 0.35}, {"member": "Ta(110)", "note": "Its own record lists doubts.", "r²SCAN+rVV10": 1.29, "RPBE": 1.08, "PBEsol": 1.27}, {"member": "Ti(0001)", "note": "Its own record lists doubts.", "PBEsol": 0.76, "r²SCAN+rVV10": 0.52, "RPBE": 0.57}, {"member": "TiN(111), with a full layer of F in the places of the next N", "note": "Its own record lists doubts.", "r²SCAN+rVV10": 0.27, "RPBE": 0.02, "PBEsol": 0.04}, {"member": "TiN(111), with a full layer of O in the places of the next N", "note": "Its own record lists doubts.", "r²SCAN+rVV10": 1.29, "RPBE": 0.82, "PBEsol": 1.07}, {"member": "W(110)", "note": "Its own record lists doubts.", "r²SCAN+rVV10": 1.67, "RPBE": 1.43, "PBEsol": 1.56}, {"member": "W(110), with half a layer of O in threefold hollows (2×1)", "note": "Its flat form's atoms differ in height by 1.0 Å, so that form isn't a level layer. Its own record lists doubts.", "r²SCAN+rVV10": 0.58, "RPBE": 0.19, "PBEsol": 0.43}, {"member": "a free monolayer of MoS₂, with one top S in 16 missing", "note": "Its flat form's atoms differ in height by 2.0 Å, so that form isn't a level layer. Its own record lists doubts.", "r²SCAN+rVV10": 0.16, "PBEsol": 0.33, "rev-vdW-DF2": 0.25, "HSE06+D3(BJ)": 0.33}, {"member": "bare AlN(10-10)", "note": "Its own record lists doubts.", "r²SCAN+rVV10": 1.0, "PBEsol": 0.9, "rev-vdW-DF2": 0.99, "HSE06+D3(BJ)": 1.08}, {"member": "bare C54-TiSi₂(001)", "note": "Its own record lists doubts.", "r²SCAN+rVV10": 1.38, "RPBE": 1.06}, {"member": "bare CoSi₂(111), ending in a Si–Co–Si trilayer", "r²SCAN+rVV10": 0.69, "RPBE": 0.64}, {"member": "bare GaAs(110)", "note": "Its flat form's atoms differ in height by 0.9 Å, so that form isn't a level layer. Its own record lists doubts.", "r²SCAN+rVV10": 0.1, "PBEsol": 0.04, "rev-vdW-DF2": 0.01, "HSE06+D3(BJ)": 0.22, "r²SCAN+rVV10 in VASP": 0.1}, {"member": "bare GaN(10-10)", "note": "Its own record lists doubts.", "r²SCAN+rVV10": 1.43, "PBEsol": 1.2, "rev-vdW-DF2": 1.46, "HSE06+D3(BJ)": 1.41}, {"member": "bare Ge(100), with buckled dimers (p(2×2))", "note": "Its flat form's atoms differ in height by 1.2 Å, so that form isn't a level layer. Its own record lists doubts.", "r²SCAN+rVV10": 1.21, "PBEsol": 1.12, "rev-vdW-DF2": 1.19, "HSE06+D3(BJ)": 1.23}, {"member": "bare MgO(100)", "note": "Its flat form's atoms differ in height by 0.8 Å, so that form isn't a level layer. Its own record lists doubts.", "r²SCAN+rVV10": 1.55, "PBEsol": 1.62, "rev-vdW-DF2": 1.55, "HSE06+D3(BJ)": 1.62}, {"member": "bare NiAl(110)", "r²SCAN+rVV10": 1.18, "RPBE": 1.01}, {"member": "bare RuAl(110)", "note": "Its own record lists doubts.", "PBEsol": 1.44, "RPBE": 1.14}, {"member": "bare RuO₂(110)", "note": "Its own record lists doubts.", "PBEsol": 1.67, "r²SCAN+rVV10": 1.67}, {"member": "bare Si(100), with buckled dimers (p(2×2))", "note": "Its flat form's atoms differ in height by 0.9 Å, so that form isn't a level layer. In rev-vdW-DF2 its lone adatom is another, from a wider search. Its own record lists doubts.", "r²SCAN+rVV10": 1.09, "PBEsol": 0.93, "HSE06+D3(BJ)": 1.29}, {"member": "bare TaC(100)", "note": "Its own record lists doubts.", "r²SCAN+rVV10": 0.57, "RPBE": 0.49, "PBEsol": 0.68}, {"member": "bare TiC(100)", "note": "Its own record lists doubts.", "r²SCAN+rVV10": 2.47, "RPBE": 2.01, "PBEsol": 2.32}, {"member": "bare TiN(100)", "note": "Its own record lists doubts.", "r²SCAN+rVV10": 0.83, "RPBE": 0.21, "PBEsol": 1.04}, {"member": "bare TiN(111), ending in Ti", "note": "Its own record lists doubts.", "PBEsol": 0.88, "r²SCAN+rVV10": 0.93, "RPBE": 0.72}, {"member": "bare WC(0001), ending in W", "note": "Its own record lists doubts.", "r²SCAN+rVV10": 1.63, "RPBE": 1.28, "PBEsol": 1.58}, {"member": "bare ZrN(100)", "note": "Its own record lists doubts.", "r²SCAN+rVV10": 0.37, "RPBE": 0.09}, {"member": "bare cubic TaN(100), distorted", "note": "Its own record lists doubts.", "PBEsol": 0.65, "r²SCAN+rVV10": 0.43, "RPBE": -0.19}, {"member": "bare tetragonal W₂N(001), of the β-Mo₂N type", "note": "Its own record lists doubts.", "PBEsol": 1.1, "r²SCAN+rVV10": 1.13, "RPBE": 0.96}, {"member": "bare wurtzite ZnO(10-10)", "note": "Its own record lists doubts.", "r²SCAN+rVV10": 0.81, "PBEsol": 0.67, "rev-vdW-DF2": 0.79, "HSE06+D3(BJ)": 0.77}, {"member": "bare α-Al₂O₃(0001)", "note": "Its flat form's atoms differ in height by 1.4 Å, so that form isn't a level layer. Its own record lists doubts.", "r²SCAN+rVV10": 0.53, "PBEsol": 0.55, "rev-vdW-DF2": 0.49, "HSE06+D3(BJ)": 0.53}, {"member": "bare β-Mo₂N(001)", "note": "Its own record lists doubts.", "PBEsol": 0.82, "r²SCAN+rVV10": 0.87, "RPBE": 0.68}, {"member": "bare β-Si₃N₄(0001)", "note": "Its own record lists doubts.", "r²SCAN+rVV10": 1.17, "PBEsol": 1.17, "HSE06+D3(BJ)": 1.25}, {"member": "bare θ-TaN(0001), ending in Ta", "note": "Its own record lists doubts.", "PBEsol": 1.55, "r²SCAN+rVV10": 1.63, "RPBE": 1.38}, {"member": "graphene", "note": "Its own record lists doubts.", "r²SCAN+rVV10": 0.34, "PBEsol": 0.12, "rev-vdW-DF2": 0.31}, {"member": "hydroxylated α-Al₂O₃(0001), with 15.3 bridging OH per nm²", "note": "Its flat form's atoms differ in height by 0.9 Å, so that form isn't a level layer. Its own record lists doubts.", "r²SCAN+rVV10": -0.09, "PBEsol": -0.16, "rev-vdW-DF2": -0.08, "HSE06+D3(BJ)": -0.11}, {"member": "monolayer 1T-HfS₂", "note": "Its own record lists doubts.", "r²SCAN+rVV10": 1.19, "PBEsol": 0.91, "rev-vdW-DF2": 1.0, "HSE06+D3(BJ)": 1.15}, {"member": "monolayer 1T-PtSe₂", "note": "Its own record lists doubts.", "r²SCAN+rVV10": 0.42, "PBEsol": 0.16, "HSE06+D3(BJ)": 0.59}, {"member": "monolayer 1T-SnS₂", "note": "Its own record lists doubts.", "r²SCAN+rVV10": 0.72, "PBEsol": 0.22, "rev-vdW-DF2": 0.41, "HSE06+D3(BJ)": 0.59}, {"member": "monolayer MoTe₂", "note": "In PBEsol its lone adatom is another, from a wider search. Its own record lists doubts.", "r²SCAN+rVV10": 0.72, "PBEsol": 0.6, "rev-vdW-DF2": 0.7, "HSE06+D3(BJ)": 0.85}, {"member": "monolayer WSe₂", "note": "Its flat form's atoms differ in height by 1.0 Å, so that form isn't a level layer. Its own record lists doubts.", "r²SCAN+rVV10": 0.75, "PBEsol": 0.74, "HSE06+D3(BJ)": 0.85}, {"member": "monolayer WS₂", "note": "Its flat form's atoms differ in height by 0.9 Å, so that form isn't a level layer. Its own record lists doubts.", "r²SCAN+rVV10": 0.4, "PBEsol": 0.02, "HSE06+D3(BJ)": 0.68}, {"member": "monolayer h-BN", "note": "Its own record lists doubts.", "PBEsol": 0.19, "rev-vdW-DF2": 0.34, "HSE06+D3(BJ)": 0.5}, {"member": "α-cristobalite SiO₂(101) with 2.4 OSiMe₃ and 2.4 OH per nm²", "note": "Its heaped form reaches 2.8 Å deeper than the flat one, into the surface or a hollow of it, and so isn't a mound on top. Its own record lists doubts.", "r²SCAN+rVV10": -0.1, "PBEsol": 0.08, "rev-vdW-DF2": -0.06, "HSE06+D3(BJ)": -0.2}, {"member": "α-cristobalite SiO₂(101) with 4.9 F per nm²", "note": "Its flat form's atoms differ in height by 1.8 Å, so that form isn't a level layer. Its own record lists doubts.", "r²SCAN+rVV10": 0.0, "PBEsol": -0.03, "rev-vdW-DF2": 0.0, "HSE06+D3(BJ)": 0.01}, {"member": "α-cristobalite SiO₂(101) with 4.9 single silanols per nm²", "note": "Its own record lists doubts.", "r²SCAN+rVV10": 0.07, "PBEsol": -0.08, "rev-vdW-DF2": 0.03, "HSE06+D3(BJ)": 0.14}, {"member": "β-Si₃N₄(10-10) with 4.5 NH₂ and 4.5 NH per nm²", "note": "Its flat form's atoms differ in height by 1.6 Å, so that form isn't a level layer. Its own record lists doubts.", "r²SCAN+rVV10": -0.12, "PBEsol": -0.15, "rev-vdW-DF2": -0.16, "HSE06+D3(BJ)": -0.03}]}, {"quantity": "binding per atom, against lone adatoms, in eV", "methods_and_checks": ["Slab DFT in our DFT code, on the lowest flat and heaped clusters that a search with learned potentials and DFT found. Each semilocal method relaxed those, and any hybrid's or VASP's values are single points. A positive binding is a gain. One that breaks or much stretches a bond of the slab counts as reacted, and is used only where no other was found, or where most clusters react. A cluster is heaped if an atom sits on top of others, or stands over 1.2 Å above one and clearly further from the slab, so an upright one counts. Any other is called flat, and can be tilted, puckered or even three-dimensional. Either may be a saddle. This method missed our own marks against measurements. In r²SCAN+rVV10, dimers' binding on metals had a median error of 47% (0.09 eV; always guessing the measured median gives 34%), too strong in 6 of 14, with the right sign in 10 of 11 changes over 0.1 eV. Lone atoms' binding, nearly all on metals, had a median error of 26% (0.53 eV; always guessing the measured median gives 15%), too strong in 21 of 26, with the right sign in 48 of 62 changes over 0.1 eV. Whether the flat cluster of six is the lower gave the observed wetting in 50 of 59 pairs, and wrongly said 'wets' in 9 and 'does not wet' in 0, while guessing that metals alone are wetted gets 50. No nitride, silica or passivated face was among these. The search can miss a form's lowest cluster, and the slab, its mesh or a sheet's cell can be too small. A search of twice the effort from another seed, on 25 random pairs whose surface mostly stays intact, ended over 0.1 eV lower for 8 of 129 structures and as much higher for 1 (by at most 1.2 eV, or 11% of that one's binding against free atoms). It found 6 forms that the first hadn't, and missed 3. With a denser mesh (and a metal one layer thicker) or a wider sheet, the binding per atom of 12 clusters of four against free atoms moved by at most 0.09 eV (2%). Heaped less flat moved by at most 0.11 eV (10% of its mean size), but for one case whose new search missed the lowest heap, by 2.0 eV."], "members": [{"member": "4H-SiC(0001), with one H on each top Si atom", "note": "Its own record lists doubts.", "r²SCAN+rVV10": 1.9, "PBEsol": 2.06, "rev-vdW-DF2": 1.94, "HSE06+D3(BJ)": 1.84}, {"member": "Ag(111)", "note": "Its own record lists doubts.", "r²SCAN+rVV10": 0.62, "RPBE": 0.58, "PBEsol": 0.58}, {"member": "Co(0001)", "RPBE": 0.18, "r²SCAN+rVV10": 0.1}, {"member": "Cu(100)", "note": "Its own record lists doubts.", "r²SCAN+rVV10": 0.16, "RPBE": 0.15, "PBEsol": 0.17}, {"member": "Cu(111)", "note": "Its own record lists doubts.", "r²SCAN+rVV10": 0.36, "RPBE": 0.32, "PBEsol": 0.38}, {"member": "Ir(111)", "note": "Its own record lists doubts.", "r²SCAN+rVV10": 0.04, "RPBE": 0.0, "PBEsol": 0.05}, {"member": "Mo(110)", "note": "Its own record lists doubts.", "r²SCAN+rVV10": 0.13, "RPBE": 0.09, "PBEsol": 0.14}, {"member": "Mo(110), with half a layer of O in threefold hollows (2×1)", "note": "Its own record lists doubts.", "r²SCAN+rVV10": -0.09, "RPBE": -0.15, "PBEsol": -0.09}, {"member": "Pt(111)", "note": "Its own record lists doubts.", "r²SCAN+rVV10": -0.25, "PBEsol": -0.23}, {"member": "Rh(111)", "note": "Its own record lists doubts.", "PBEsol": 0.09, "r²SCAN+rVV10": 0.08, "RPBE": 0.05}, {"member": "Ru(0001)", "note": "Its own record lists doubts.", "r²SCAN+rVV10": 0.16, "RPBE": 0.13, "PBEsol": 0.19}, {"member": "Ru(0001), with a full layer of H in fcc hollows", "note": "The lone adatom has pushed an H beneath the metal's top layer. So a binding against lone adatoms counts that gain for every one of them, and doesn't say how atoms bind when they meet on the intact surface. Its own record lists doubts.", "r²SCAN+rVV10": 0.06, "RPBE": 0.01, "PBEsol": 0.09}, {"member": "Ru(0001), with a quarter layer of O in hcp hollows (2×2)", "note": "Its own record lists doubts.", "r²SCAN+rVV10": -0.01, "RPBE": -0.09, "PBEsol": 0.01}, {"member": "Si(100)-(2×1), with one H on each dimer atom", "note": "A reacted structure lies 0.4 eV lower in r²SCAN+rVV10. Its own record lists doubts.", "r²SCAN+rVV10": 1.4, "PBEsol": 1.04, "rev-vdW-DF2": 1.3, "HSE06+D3(BJ)": 1.31}, {"member": "Si(111), with one CH₃ on each top Si atom", "note": "A cluster on top may be only metastable, and bindings can't be compared between metals here. Its own record lists doubts.", "r²SCAN+rVV10": 1.99, "PBEsol": 2.19, "rev-vdW-DF2": 2.04, "HSE06+D3(BJ)": 1.95}, {"member": "Si(111), with one H on each top Si atom", "note": "Its flat form's atoms differ in height by 0.9 Å, so that form isn't a level layer. In PBEsol its lone adatom is another, from a wider search. Its own record lists doubts.", "r²SCAN+rVV10": 1.6, "PBEsol": 1.47, "rev-vdW-DF2": 1.64, "HSE06+D3(BJ)": 1.55}, {"member": "Ta(110)", "note": "Its own record lists doubts.", "r²SCAN+rVV10": 0.33, "RPBE": 0.27, "PBEsol": 0.36}, {"member": "Ti(0001)", "note": "Its own record lists doubts.", "PBEsol": 0.14, "r²SCAN+rVV10": 0.11, "RPBE": 0.01}, {"member": "TiN(111), with a full layer of F in the places of the next N", "note": "Its own record lists doubts.", "r²SCAN+rVV10": 2.04, "RPBE": 1.99, "PBEsol": 2.24}, {"member": "TiN(111), with a full layer of NH in the places of the next N", "note": "Its own record lists doubts.", "r²SCAN+rVV10": 0.12, "RPBE": 0.43, "PBEsol": -0.12}, {"member": "TiN(111), with a full layer of O in the places of the next N", "note": "Its own record lists doubts.", "r²SCAN+rVV10": -0.02, "RPBE": -0.07, "PBEsol": -0.15}, {"member": "W(110)", "note": "Its own record lists doubts.", "r²SCAN+rVV10": 0.16, "RPBE": 0.13, "PBEsol": 0.17}, {"member": "W(110), with half a layer of O in threefold hollows (2×1)", "note": "Its flat form's atoms differ in height by 1.0 Å, so that form isn't a level layer. Its own record lists doubts.", "r²SCAN+rVV10": -0.07, "RPBE": -0.14, "PBEsol": -0.09}, {"member": "a free monolayer of MoS₂, with one top S in 16 missing", "note": "The lone adatom sits in the cell's one vacancy, so a binding against lone adatoms or smaller clusters sets one cluster on one vacancy against parts that each have their own. It's far weaker than the binding of an atom that arrives over the perfect sheet, and a negative value doesn't mean that the atoms repel. Its flat form's atoms differ in height by 2.0 Å, so that form isn't a level layer. Its own record lists doubts.", "r²SCAN+rVV10": -0.5, "PBEsol": -0.44, "rev-vdW-DF2": -0.42, "HSE06+D3(BJ)": -0.69}, {"member": "bare AlN(10-10)", "note": "Its own record lists doubts.", "r²SCAN+rVV10": 0.62, "PBEsol": 0.57, "rev-vdW-DF2": 0.55, "HSE06+D3(BJ)": 0.66}, {"member": "bare C54-TiSi₂(001)", "note": "Its own record lists doubts.", "r²SCAN+rVV10": -0.13, "RPBE": -0.1, "PBEsol": -0.07}, {"member": "bare CoSi₂(111), ending in a Si–Co–Si trilayer", "r²SCAN+rVV10": -0.54, "RPBE": -0.55}, {"member": "bare GaAs(110)", "note": "Its flat form's atoms differ in height by 0.9 Å, so that form isn't a level layer. Its own record lists doubts.", "PBEsol": 0.33, "rev-vdW-DF2": 0.32, "HSE06+D3(BJ)": 0.45}, {"member": "bare GaN(10-10)", "note": "Its own record lists doubts.", "r²SCAN+rVV10": 0.73, "PBEsol": 0.75, "rev-vdW-DF2": 0.62, "HSE06+D3(BJ)": 0.67}, {"member": "bare Ge(100), with buckled dimers (p(2×2))", "note": "Its flat form's atoms differ in height by 1.2 Å, so that form isn't a level layer. Its own record lists doubts.", "r²SCAN+rVV10": 0.38, "rev-vdW-DF2": 0.33}, {"member": "bare MgO(100)", "note": "Its flat form's atoms differ in height by 0.8 Å, so that form isn't a level layer. Its own record lists doubts.", "r²SCAN+rVV10": 1.24, "PBEsol": 1.49, "rev-vdW-DF2": 1.38, "HSE06+D3(BJ)": 1.3}, {"member": "bare NiAl(110)", "r²SCAN+rVV10": 0.22, "RPBE": 0.18}, {"member": "bare RuAl(110)", "note": "Its own record lists doubts.", "PBEsol": -0.02, "RPBE": -0.04}, {"member": "bare RuO₂(110)", "note": "Its own record lists doubts.", "PBEsol": -0.04, "r²SCAN+rVV10": -0.29, "RPBE": -0.24}, {"member": "bare Si(100), with buckled dimers (p(2×2))", "note": "Its flat form's atoms differ in height by 0.9 Å, so that form isn't a level layer. In rev-vdW-DF2 its lone adatom is another, from a wider search. Its own record lists doubts.", "r²SCAN+rVV10": 0.29, "PBEsol": 0.27, "rev-vdW-DF2": 0.27, "HSE06+D3(BJ)": 0.35}, {"member": "bare TaC(100)", "note": "Its own record lists doubts.", "r²SCAN+rVV10": 0.0, "RPBE": 0.04, "PBEsol": 0.07}, {"member": "bare TiC(100)", "note": "Its own record lists doubts.", "r²SCAN+rVV10": 1.01, "RPBE": 0.89, "PBEsol": 0.97}, {"member": "bare TiN(100)", "note": "Its own record lists doubts.", "r²SCAN+rVV10": 0.2, "RPBE": 0.32, "PBEsol": 0.34}, {"member": "bare TiN(111), ending in Ti", "note": "Its own record lists doubts.", "PBEsol": 0.24, "r²SCAN+rVV10": 0.18, "RPBE": 0.13}, {"member": "bare WC(0001), ending in W", "note": "Its own record lists doubts.", "r²SCAN+rVV10": 0.46, "PBEsol": 0.47}, {"member": "bare ZrN(100)", "note": "Its own record lists doubts.", "r²SCAN+rVV10": -0.22, "RPBE": -0.1, "PBEsol": -0.01}, {"member": "bare cubic TaN(100), distorted", "note": "Its own record lists doubts.", "PBEsol": 0.04, "r²SCAN+rVV10": -0.07, "RPBE": 0.06}, {"member": "bare tetragonal W₂N(001), of the β-Mo₂N type", "note": "Its own record lists doubts.", "PBEsol": -0.28, "r²SCAN+rVV10": -0.31, "RPBE": -0.25}, {"member": "bare wurtzite ZnO(10-10)", "note": "Its own record lists doubts.", "r²SCAN+rVV10": 0.84, "PBEsol": 0.78, "rev-vdW-DF2": 0.63, "HSE06+D3(BJ)": 0.95}, {"member": "bare α-Al₂O₃(0001)", "note": "Its flat form's atoms differ in height by 1.4 Å, so that form isn't a level layer. Its own record lists doubts.", "r²SCAN+rVV10": 1.09, "PBEsol": 1.11, "rev-vdW-DF2": 0.95, "HSE06+D3(BJ)": 1.14}, {"member": "bare β-Mo₂N(001)", "note": "Its own record lists doubts.", "PBEsol": -0.13, "r²SCAN+rVV10": -0.14, "RPBE": -0.08}, {"member": "bare β-Si₃N₄(0001)", "note": "Its own record lists doubts.", "PBEsol": 0.37, "HSE06+D3(BJ)": 0.4}, {"member": "bare θ-TaN(0001), ending in Ta", "note": "Its own record lists doubts.", "PBEsol": 0.23, "r²SCAN+rVV10": 0.18, "RPBE": 0.13}, {"member": "graphene", "note": "Its own record lists doubts.", "r²SCAN+rVV10": 2.0, "PBEsol": 2.11, "rev-vdW-DF2": 1.98}, {"member": "hydroxylated α-Al₂O₃(0001), with 15.3 bridging OH per nm²", "note": "Its flat form's atoms differ in height by 0.9 Å, so that form isn't a level layer. Its own record lists doubts.", "r²SCAN+rVV10": 1.28, "PBEsol": 1.55, "rev-vdW-DF2": 1.37, "HSE06+D3(BJ)": 1.3}, {"member": "monolayer 1T-HfS₂", "note": "Its own record lists doubts.", "r²SCAN+rVV10": 0.65, "PBEsol": 0.23, "HSE06+D3(BJ)": 0.81}, {"member": "monolayer 1T-PtSe₂", "note": "Its own record lists doubts.", "r²SCAN+rVV10": 1.0, "PBEsol": 0.85, "rev-vdW-DF2": 0.82, "HSE06+D3(BJ)": 1.09}, {"member": "monolayer 1T-SnS₂", "note": "Its own record lists doubts.", "r²SCAN+rVV10": 0.44, "PBEsol": 0.1, "rev-vdW-DF2": 0.04, "HSE06+D3(BJ)": 0.52}, {"member": "monolayer MoSe₂", "note": "Its flat form's atoms differ in height by 1.0 Å, so that form isn't a level layer. Its own record lists doubts.", "r²SCAN+rVV10": 1.4, "PBEsol": 1.53, "rev-vdW-DF2": 1.41, "HSE06+D3(BJ)": 1.35}, {"member": "monolayer MoS₂", "note": "Its own record lists doubts.", "r²SCAN+rVV10": 1.33, "PBEsol": 1.47, "rev-vdW-DF2": 1.33, "HSE06+D3(BJ)": 1.31}, {"member": "monolayer MoTe₂", "note": "In PBEsol its lone adatom is another, from a wider search. Its own record lists doubts.", "r²SCAN+rVV10": 1.33, "PBEsol": 1.44, "rev-vdW-DF2": 1.36, "HSE06+D3(BJ)": 1.28}, {"member": "monolayer WSe₂", "note": "Its flat form's atoms differ in height by 1.0 Å, so that form isn't a level layer. Its own record lists doubts.", "r²SCAN+rVV10": 1.51, "PBEsol": 1.65, "rev-vdW-DF2": 1.53, "HSE06+D3(BJ)": 1.46}, {"member": "monolayer WS₂", "note": "Its flat form's atoms differ in height by 0.9 Å, so that form isn't a level layer. Its own record lists doubts.", "r²SCAN+rVV10": 1.48, "PBEsol": 1.6, "rev-vdW-DF2": 1.48, "HSE06+D3(BJ)": 1.45}, {"member": "monolayer h-BN", "note": "Its own record lists doubts.", "r²SCAN+rVV10": 1.91, "PBEsol": 2.09, "rev-vdW-DF2": 1.95, "HSE06+D3(BJ)": 1.92}, {"member": "α-cristobalite SiO₂(101) with 2.4 OSiMe₃ and 2.4 OH per nm²", "note": "In r²SCAN+rVV10 the lone adatom has sunk into the surface, while 3 of the 4 atoms of the cluster that the energies use lie over 1.5 Å higher. So its bindings against lone adatoms include the cost of bringing those up, and don't say how atoms bind when they meet on top of the surface. Its heaped form reaches 2.8 Å deeper than the flat one, into the surface or a hollow of it, and so isn't a mound on top. Its own record lists doubts.", "r²SCAN+rVV10": 1.72, "PBEsol": 2.0, "rev-vdW-DF2": 1.8, "HSE06+D3(BJ)": 1.66}, {"member": "α-cristobalite SiO₂(101) with 4.9 F per nm²", "note": "Its flat form's atoms differ in height by 1.8 Å, so that form isn't a level layer. Its own record lists doubts.", "r²SCAN+rVV10": 2.09, "PBEsol": 2.36, "rev-vdW-DF2": 2.13, "HSE06+D3(BJ)": 2.05}, {"member": "α-cristobalite SiO₂(101) with 4.9 single silanols per nm²", "note": "Its own record lists doubts.", "r²SCAN+rVV10": 1.72, "PBEsol": 1.91, "rev-vdW-DF2": 1.77, "HSE06+D3(BJ)": 1.72}, {"member": "β-Si₃N₄(10-10) with 4.5 NH₂ and 4.5 NH per nm²", "note": "Its flat form's atoms differ in height by 1.6 Å, so that form isn't a level layer. Its own record lists doubts.", "r²SCAN+rVV10": 1.2, "PBEsol": 1.43, "rev-vdW-DF2": 1.29, "HSE06+D3(BJ)": 1.16}, {"member": "θ-TaN(0001), with a full layer of NH in the places of the next N", "note": "Its own record lists doubts.", "PBEsol": -0.13, "RPBE": 0.29}]}]}